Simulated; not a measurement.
{"formula": "Ba2AgF6", "space_group": "Cmce", "property": "phonon spectrum", "method": {"name": "harmonic phonons by finite displacements in r²SCAN", "program": "Our DFT code for the forces and phonopy 4.13 for the interpolation, with our own scripts for the force constants and sums", "known_error": "In our tests of r²SCAN, 11 of 136 crystals with a measured structure had an imaginary mode, and in 7 crystals whose lowest mode was at 20i to 73i cm⁻¹, VASP's lay within 9 cm⁻¹ of it."}, "notes": ["The force constants are from frozen waves at 6 distinct wavevectors, on a superlattice that is at least 12 Å across.", "The LO–TO splitting is from Born charges and ε∞ found by perturbation theory in our DFT code with PBEsol+U, on the crystal as relaxed in PBEsol+U, with a U of 5 eV on Ag, so the longitudinal modes and the highest frequency are less sure than the rest.", "The optical frequencies at Γ are without the shift of the longitudinal modes.", "The zone's boundary is listed only where a wave doubles the cell.", "The dispersion's lines are in the reciprocal axes of the conventional cell, and run from Γ up to the wave that doubles the primitive cell. A point with * is interpolated, which is least sure for the lowest branches, and can make a real mode imaginary. At ζ = 0 the longitudinal modes have their shift for that direction.", "A negative frequency is an imaginary one.", "Wavevectors q are in the reciprocal axes of the conventional cell.", "The remaining notes are on the crystal's structure and ground state.", "r²SCAN can choose the wrong magnetic order, or give one to a crystal that really has none."], "caution": "Some of these results are doubtful; see the notes after them.", "values": {"has_imaginary_modes": true, "most_imaginary_frequency_cm-1": -71, "most_imaginary_at": "Γ", "highest_frequency_cm-1": 491, "optical_frequencies_at_gamma_cm-1": [-71, 26, 40, 42, 61, 63, 66, 69, 79, 91, 92, 93, 98, 99, 100, 113, 115, 128, 134, 136, 140, 149, 162, 175, 178, 179, 182, 182, 190, 199, 203, 212, 214, 227, 231, 232, 239, 242, 271, 272, 290, 293, 297, 302, 340, 393, 394, 421, 422, 458, 464], "highest_longitudinal_frequency_at_gamma_cm-1": 489, "frequencies_at_zone_boundary_cm-1": {"q = (1, 0, 0)": [-63, 9, 28, 29, 46, 48, 53, 61, 64, 72, 72, 78, 80, 80, 86, 94, 97, 103, 104, 105, 139, 140, 142, 147, 158, 161, 163, 179, 179, 179, 184, 196, 204, 212, 214, 227, 228, 230, 231, 240, 240, 271, 272, 280, 297, 300, 352, 353, 393, 394, 420, 422, 458, 491], "q = (0, 0, 1/2)": [9, 9, 49, 49, 54, 54, 64, 64, 66, 66, 74, 74, 87, 87, 91, 91, 97, 97, 119, 119, 128, 128, 133, 133, 167, 167, 177, 177, 178, 178, 190, 190, 198, 198, 222, 222, 238, 238, 246, 246, 247, 247, 288, 288, 309, 309, 325, 325, 394, 394, 428, 428, 457, 457], "q = (1, 0, 1/2)": [15, 15, 19, 19, 37, 37, 71, 71, 81, 81, 89, 89, 92, 92, 97, 97, 104, 104, 108, 108, 130, 130, 134, 134, 154, 154, 169, 169, 181, 181, 197, 197, 202, 202, 222, 222, 237, 237, 246, 246, 246, 246, 283, 283, 305, 305, 330, 330, 388, 388, 427, 427, 467, 467], "q = (1/2, 1/2, 0)": [18, 18, 42, 42, 44, 44, 66, 66, 68, 68, 80, 80, 91, 91, 94, 94, 102, 102, 109, 109, 127, 127, 140, 140, 150, 150, 165, 165, 179, 179, 195, 195, 205, 205, 223, 223, 236, 236, 245, 245, 246, 246, 279, 279, 309, 309, 326, 326, 399, 399, 433, 433, 463, 463], "q = (1/2, 1/2, 1/2)": [41, 41, 48, 48, 53, 53, 61, 61, 67, 67, 72, 72, 83, 83, 98, 98, 109, 109, 110, 110, 131, 131, 141, 141, 144, 144, 164, 164, 180, 180, 182, 182, 210, 210, 235, 235, 241, 241, 252, 252, 253, 253, 292, 292, 295, 295, 325, 325, 404, 404, 416, 416, 459, 459]}, "dispersion_cm-1": {"(ζ, 0, 0)": {"ζ = 0": [-71, 0, 0, 0, 26, 40, 42, 61, 63, 66, 69, 79, 91, 92, 93, 99, 100, 113, 115, 121, 128, 134, 136, 140, 149, 162, 175, 178, 179, 182, 182, 190, 203, 212, 213, 227, 228, 231, 232, 239, 242, 271, 272, 293, 297, 302, 340, 349, 393, 394, 421, 422, 458, 489], "ζ = 1/2*": [-58, -48, 18, 21, 40, 51, 51, 56, 61, 71, 72, 80, 85, 87, 91, 95, 102, 102, 105, 120, 130, 136, 141, 143, 154, 162, 170, 178, 179, 181, 183, 193, 203, 212, 214, 227, 228, 231, 231, 240, 241, 271, 272, 285, 297, 302, 347, 351, 393, 394, 421, 422, 458, 490], "ζ = 1": [-63, 9, 28, 29, 46, 48, 53, 61, 64, 72, 72, 78, 80, 80, 86, 94, 97, 103, 104, 105, 139, 140, 142, 147, 158, 161, 163, 179, 179, 179, 184, 196, 204, 212, 214, 227, 228, 230, 231, 240, 240, 271, 272, 280, 297, 300, 352, 353, 393, 394, 420, 422, 458, 491]}, "(0, ζ, 0)": {"ζ = 0": [-71, 0, 0, 0, 26, 40, 42, 61, 63, 69, 79, 87, 91, 93, 93, 98, 99, 100, 113, 115, 128, 134, 136, 149, 152, 162, 175, 178, 180, 182, 190, 199, 203, 203, 212, 214, 227, 232, 239, 242, 271, 272, 275, 290, 293, 297, 302, 340, 393, 421, 422, 439, 458, 464], "ζ = 1/2*": [-20, 23, 37, 46, 48, 51, 62, 64, 70, 77, 79, 82, 84, 89, 94, 95, 96, 103, 106, 118, 130, 131, 131, 142, 142, 156, 159, 171, 181, 184, 184, 199, 205, 206, 223, 223, 236, 237, 245, 246, 246, 246, 274, 284, 309, 310, 322, 330, 395, 405, 432, 434, 457, 467], "ζ = 1": [-63, 9, 28, 29, 46, 48, 53, 61, 64, 72, 72, 78, 80, 80, 86, 94, 97, 103, 104, 105, 139, 140, 142, 147, 158, 161, 163, 179, 179, 179, 184, 196, 204, 212, 214, 227, 228, 230, 231, 240, 240, 271, 272, 280, 297, 300, 352, 353, 393, 394, 420, 422, 458, 491]}, "(0, 0, ζ)": {"ζ = 0": [-71, 0, 0, 0, 26, 41, 42, 63, 66, 68, 79, 81, 91, 92, 93, 98, 99, 100, 113, 115, 134, 135, 136, 140, 162, 175, 178, 179, 179, 182, 190, 190, 199, 203, 212, 214, 227, 231, 239, 242, 271, 272, 290, 291, 293, 297, 302, 340, 394, 414, 421, 422, 458, 464], "ζ = 1/4*": [-58, 20, 32, 43, 44, 45, 49, 65, 68, 68, 78, 81, 82, 86, 90, 95, 102, 103, 111, 123, 127, 130, 136, 139, 169, 172, 174, 175, 180, 182, 186, 192, 197, 203, 216, 225, 225, 234, 240, 241, 260, 264, 288, 291, 301, 306, 308, 337, 393, 404, 425, 426, 457, 461], "ζ = 1/2": [9, 9, 49, 49, 54, 54, 64, 64, 66, 66, 74, 74, 87, 87, 91, 91, 97, 97, 119, 119, 128, 128, 133, 133, 167, 167, 177, 177, 178, 178, 190, 190, 198, 198, 222, 222, 238, 238, 246, 246, 247, 247, 288, 288, 309, 309, 325, 325, 394, 394, 428, 428, 457, 457]}}, "density_of_states": {"bin_width_cm-1": 25, "percent_of_modes": [1, 6, 10, 12, 6, 9, 6, 8, 5, 10, 4, 4, 5, 2, 0, 2, 3, 2, 3, 0], "percent_imaginary": 1.6}, "mean_frequency_cm-1": null, "zero_point_energy_meV_per_atom": null, "vibrational_entropy_J_per_K_mol_atoms": null, "isochoric_heat_capacity_J_per_K_mol_atoms": null}, "structure": {"cell": {"a": 15.765, "b": 6.094, "c": 6.123}, "sites": [["Ag", "4a", 0, 0, 0], ["Ba", "8d", 0.344, 0, 0], ["F", "8d", 0.1311, 0, 0], ["F", "8e", 0.25, 0.2481, 0.25], ["F", "8f", 0, 0.1829, 0.6422]], "relaxed_in": "r²SCAN", "starting_structure": "a guess, made by putting other elements into another crystal's structure, and relaxing or resizing it with learned potentials"}, "ground_state": {"method": "r²SCAN", "program": "our DFT code", "energy_above_hull_meV_per_atom": 14, "magnetic_order": "ferromagnetic", "kind_of_order_is_decided_in_this_method": false}, "notes_on_the_results": {"notes": ["There are imaginary modes at 2 of the 6 wavevectors that were calculated. The lowest calculated mode is 71i cm⁻¹ at Γ. It has 75% of its kinetic energy on F and 25% on Ba, and moves the atoms mostly along c. F moves furthest. So the crystal would distort at 0 K, unless zero-point motion prevents it. Heat can make such a structure stable, which harmonic phonons can't show.", "The sums over the modes don't count as values, since they need every mode to be real. With every imaginary mode, which is 1.6% of all, taken as a real one of the same size, the sums over the zone give a mean frequency of 187 cm⁻¹, a zero-point energy of 34.8 meV per atom, and at 298 K an entropy of 34.6 and a heat capacity of 22.8 J/(K·mol of atoms). The lowest gap in the spectrum runs from 353 to 388 cm⁻¹.", "The forces are those of its calculated ferromagnetic order at 0 K.", "The remaining notes are on the crystal's structure and ground state.", "The magnetic order is undecided, since the lowest states are too close to rank with confidence.", "Without a U, the gap in r²SCAN of a compound with moments on an open d shell can be several times too narrow."]}, "run_times": {"this_property": ["Our DFT code, r²SCAN single point, 76 runs (spin-polarised): from 18 s (18 atoms, 96 k-points) to 91 s (36 atoms, 48 k-points) on 16 vCPUs, summing to 69 min.", "Our DFT code, PBEsol+U single point, 5 runs (18 atoms, spin-polarised): from 10 s (3×3×3 k-mesh, light settings) to 35 s (144 k-points) on 4 vCPUs (AMD EPYC), summing to 89 s.", "Our DFT code, PBEsol+U search for the lowest filling of the orbitals, 2 runs (18 atoms, 15 k-points, spin-polarised, light settings): 11 to 66 s each on 4 vCPUs (AMD EPYC).", "Our DFT code, PBEsol+U relaxation (18 atoms, 36 k-points, spin-polarised, 6 steps): 14 s on 16 vCPUs (AMD EPYC).", "Our DFT code, PBEsol+U single point with band energies, 2 runs (18 atoms, 144 k-points, spin-polarised): 15 s (bands at 13 k-points) and 18 s (bands at 64 k-points) on 16 vCPUs (AMD EPYC).", "Our DFT code, PBEsol+U DFPT permittivity and Born charges with their ground state (18 atoms, 75 k-points, further k-points of its own for the field's response, spin-polarised): 50 s on 16 vCPUs (AMD EPYC).", "phonopy, phonon spectrum and thermal properties from given force constants (18 atoms): 4 s on 4 vCPUs (AMD EPYC).", "phonopy, phonon density of states from given force constants (18 atoms): 2 s on 4 vCPUs (AMD EPYC).", "phonopy, phonon dispersion from given force constants (18 atoms): 2 s on 4 vCPUs (AMD EPYC).", "Together these used 19 vCPU-hours."]}}